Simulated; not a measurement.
{"material": "P-43m Cu₃VSe₄(110) on P2₁/c LaTaO₄(100)", "family": "junctions of semiconductors and insulators", "design": {"substrate": "LaTaO4", "film": "Cu3VSe4", "fit": 1}, "method": "One abrupt interface between two stoichiometric slabs in vacuum, at 0 K, with the film strained to the substrate. Indices are on the axes of each space group's standard setting. Each crystal was relaxed beforehand in r²SCAN+rVV10 in VASP. The learned potential PET-MAD ranked its faces and endings, and with D3 chose the arrangement, and but for magnetic metals and some other magnets set the film's thinning and inner displacements and each slab's far face, which DFT holds as they are. r²SCAN+rVV10 in our DFT code (PAW, 480 eV, dipole correction) relaxed up to 6 Å on each side of the interface, and the same atoms of each slab alone, for up to three pairs of endings. The values are those of the pair with the highest work of separation less the cost of its two cuts, which is the potential's less what the bare slabs gain in DFT. That pair's bare film is then compared, by its shape, with a table, made once beforehand, of the substrates that this library's calculations relaxed for the same cut of its face. Here the most like of them lies clearly above the lowest in a cell that tiles this one, of those with no more paired anions. So the film is also started from that lowest slab, strained to fit, and relaxed and run in the same way as the search's. It ends 0.16 J/m² lower, so the work of separation, the film's bare levels and the dipole are that film's. The field that carries the film's band edges to the interface in the joined cell is still fitted with the search's own film. Band edges are those of the unstrained bulk crystals in HSE06, plus any spin–orbit shift, lined up by the atoms' potentials in each slab's middle, and followed to the interface along any field there. The spin–orbit shifts of LaTaO₄ and Cu₃VSe₄ are from r²SCAN in VASP.", "check_against_measurements": {"summary": "The valence offsets were compared with published measurements on 103 pairs, whatever face was measured, and the conduction offsets on 40, many of them derived from measured gaps. They were 0.91 and 0.93 eV off (root mean square). Half of the valence offsets were within 0.38 eV, but 19 missed by over 1 eV, and the worst by 3.9 eV. Sorted afterwards, those with a face that is said to be made neutral by a partly filled plane, or with a warning of a field, did no better than predicting no change, and those with a gap of over 6 eV were about 1.2 eV off. The work and the dipole are unchecked. About a fifth of the library was added after this comparison: most of its magnets, ordered alloys and semimetals, every crystal of over 24 atoms, and those with Pr, Nd or a noble gas.", "properties": {"valence offset": {"bar": "missed, with a mean error in a change of 0.92 eV, against a bar of 0.35 and 1.76 for predicting no change", "least_change_taken_as_resolved": "0.95 eV"}, "conduction offset": {"bar": "missed, with a mean error in a change of 0.70 eV, against a bar of 0.35 and 1.42 for predicting no change", "least_change_taken_as_resolved": "0.95 eV"}}}, "warnings": ["Nothing tests how far the two crystals would react in time, or whether this interface could be grown. Other faces, endings or oxygen contents can give very different values."], "caution": "Some of these results are doubtful; see the notes after them.", "substrate": {"formula": "LaTaO4", "space_group": "P2_1/c", "lattice_lengths_A": [7.617, 5.561, 7.799], "face": "(100)", "cells_in_the_ending": 1, "outer_planes_before_relaxing": "La₂O₂, O₂ at 0.3 Å, Ta₂O₂ at 1.6 Å, O₂ at 2.5 Å", "on_the_relaxed_bare_face": "each element's outermost atom lies at a depth of 0.0 Å for O, 0.6 Å for La and 1.4 Å for Ta", "hse06_gap_eV": 4.98, "r2scan_rvv10_gap_without_spin_orbit_coupling_eV": 3.98, "spin_orbit_coupling_included": true, "bare_ionisation_energy_eV": 7.06, "bare_electron_affinity_eV": 2.08}, "film": {"formula": "Cu3VSe4", "space_group": "P-43m", "lattice_lengths_A": [5.546, 5.546, 5.546], "face": "(110)", "cells_in_the_ending": 1, "outer_planes_before_relaxing": "CuSe, CuVSe₂ at 2.0 Å (the cut goes through a plane of Cu₂Se₂, and leaves it partly filled, with CuSe)", "on_the_relaxed_bare_face": "each element's outermost atom lies at a depth of 0.0 Å for Se, 1.8 Å for V and 1.8 Å for Cu", "note": "The lattice lengths are the unstrained crystal's, and the bare levels the strained film's.", "hse06_gap_eV": 1.7, "r2scan_rvv10_gap_without_spin_orbit_coupling_eV": 0.99, "spin_orbit_coupling_included": true, "bare_ionisation_energy_eV": 6.69, "bare_electron_affinity_eV": 4.99}, "fit": "1 cell of Cu₃VSe₄(110) on 1 of LaTaO₄(100), with [001] along [010], in 43.4 Å² and 120 atoms; the film is strained by +0.3% and −0.6% in the plane and +0.2% along its normal", "values": {"valence_offset_eV": 2.46, "conduction_offset_eV": -0.82, "work_of_separation_J_per_m2": 0.63, "shortest_distance_across_A": 1.88, "interface_dipole_eV": 2.09, "alignment": "straddling (type I), with the lower conduction edge in Cu₃VSe₄ and the higher valence edge in Cu₃VSe₄"}, "standard_errors": {}, "definitions": {"valence_offset_eV": "The film's valence edge less the substrate's.", "conduction_offset_eV": "The film's conduction edge less the substrate's.", "work_of_separation_J_per_m2": "The energy to part the interface into two relaxed slabs, with the film still strained.", "shortest_distance_across_A": "The shortest distance between an atom of the substrate and one of the film.", "interface_dipole_eV": "How far joining raises the film's levels against the substrate's, from where a common vacuum level puts them."}, "search": ["the learned potential PET-MAD, with D3's dispersion, relaxed 32 placings, and has a work of separation of 0.81 J/m² for this one, against its own bare slabs", "LaTaO₄ ends, before relaxing and in one cell of its face, in La₂O₂, O₂ at 0.3 Å, Ta₂O₂ at 1.6 Å, O₂ at 2.5 Å", "Cu₃VSe₄ ends, before relaxing and in one cell of its face, in CuSe, CuVSe₂ at 2.0 Å (the cut goes through a plane of Cu₂Se₂, and leaves it partly filled, with CuSe)"], "other_endings": [], "bonding": "shortest distance across 1.88 Å (Cu–O, the film's atom first); contacts within 1.17 times their covalent radii and 0.7 Å of both atoms' shortest: Cu–O 2.3 per nm² at 1.88 Å, Se–La 2.3 per nm² at 3.46 Å", "structure": {"cell_A": [[5.561, 0.0, 0.0], [0.0, 7.799, 0.0], [0.0, 0.0, 60.48]], "symbols": "O O La La O O Ta Ta O O O O O O O O Ta Ta O O La La O O O O La La O O Ta Ta O O O O O O O O Ta Ta O O La La O O O O La La O O Ta Ta O O O O O O O O Ta Ta O O La La O O Cu Se Cu V Se Se Se Cu Cu Se Cu V Se Se Se Cu Cu Se Cu V Se Se Se Cu Cu Se Cu V Se Se Se Cu Cu Se Cu V Se Se Se Cu Cu Se Cu V Se Se Se Cu", "substrate_atoms": 72, "positions_from_the_learned_potential_A": [[0.04, 1.83, 7.39], [2.74, 5.72, 7.39], [4.11, 3.58, 8.0], [4.24, 7.48, 8.01], [2.84, 1.55, 7.71], [5.5, 5.45, 7.71], [1.31, 1.71, 8.82], [1.47, 5.61, 8.82], [0.97, 7.57, 8.91], [1.81, 3.67, 8.91], [3.23, 6.16, 9.84], [5.11, 2.25, 9.84], [2.34, 1.47, 10.55], [0.44, 5.38, 10.55], [4.64, 0.03, 11.44], [3.71, 3.93, 11.44], [4.27, 5.82, 11.46], [4.07, 1.92, 11.46], [2.84, 6.1, 12.72], [5.51, 2.2, 12.72], [1.51, 4.0, 12.77], [1.27, 0.1, 12.77], [5.47, 5.78, 13.06], [2.87, 1.88, 13.06], [0.09, 0.25, 14.81], [2.69, 4.15, 14.81], [4.05, 2.03, 15.11], [4.29, 5.93, 15.11], [2.73, 7.74, 15.16], [0.06, 3.84, 15.16], [1.3, 0.18, 16.42], [1.48, 4.08, 16.42], [0.92, 6.01, 16.42], [1.86, 2.11, 16.42], [3.25, 4.61, 17.27], [5.09, 0.71, 17.27], [2.31, 7.71, 18.08], [0.47, 3.81, 18.08], [4.64, 6.32, 18.92], [3.7, 2.42, 18.92], [4.26, 4.35, 18.92], [4.08, 0.45, 18.92], [2.84, 4.59, 20.19], [5.51, 0.69, 20.19], [1.51, 2.49, 20.24], [1.27, 6.39, 20.24], [5.47, 4.27, 20.53], [2.87, 0.37, 20.53], [0.09, 6.54, 22.28], [2.69, 2.64, 22.28], [4.05, 0.52, 22.57], [4.29, 4.42, 22.57], [2.73, 6.23, 22.62], [0.06, 2.33, 22.62], [1.31, 6.48, 23.9], [1.48, 2.59, 23.88], [0.94, 4.5, 23.89], [1.87, 0.59, 23.88], [3.28, 3.08, 24.69], [5.07, 7.01, 24.73], [2.3, 6.22, 25.57], [0.43, 2.22, 25.48], [4.71, 4.85, 26.34], [3.66, 0.93, 26.46], [4.25, 2.97, 26.41], [4.08, 6.82, 26.42], [2.69, 3.21, 27.44], [0.05, 7.04, 27.54], [1.45, 1.13, 27.49], [1.16, 4.96, 27.77], [5.5, 2.87, 27.9], [2.95, 6.49, 28.04], [2.84, 3.14, 52.63], [3.87, 5.12, 53.09], [5.31, 5.15, 51.18], [2.52, 5.17, 51.15], [1.13, 3.18, 51.09], [1.22, 7.04, 51.24], [3.89, 5.18, 49.25], [2.48, 7.12, 49.22], [2.55, 3.21, 49.18], [3.9, 1.25, 49.14], [5.32, 1.25, 47.22], [2.54, 1.25, 47.22], [1.18, 7.14, 47.22], [1.17, 3.16, 47.22], [3.9, 1.25, 45.3], [2.53, 3.2, 45.26], [2.53, 7.1, 45.26], [3.9, 5.15, 45.21], [5.32, 5.15, 43.29], [2.54, 5.15, 43.29], [1.18, 3.24, 43.29], [1.17, 7.06, 43.29], [3.9, 5.15, 41.37], [2.53, 7.1, 41.33], [2.53, 3.2, 41.33], [3.9, 1.25, 41.28], [5.32, 1.25, 39.37], [2.54, 1.25, 39.37], [1.18, 7.14, 39.36], [1.17, 3.16, 39.37], [3.9, 1.25, 37.45], [2.53, 3.2, 37.4], [2.53, 7.1, 37.4], [3.9, 5.15, 37.36], [5.32, 5.15, 35.44], [2.54, 5.15, 35.44], [1.18, 3.24, 35.44], [1.17, 7.06, 35.44], [3.9, 5.15, 33.52], [2.55, 7.1, 33.48], [2.48, 3.24, 33.43], [3.87, 1.28, 33.51], [5.39, 1.31, 31.67], [2.57, 1.27, 31.56], [1.21, 7.11, 31.5], [1.27, 3.19, 31.37], [3.96, 1.34, 29.77], [2.77, 7.12, 29.8]], "relaxed_positions_A": [[0.04, 1.83, 7.39], [2.74, 5.72, 7.39], [4.11, 3.58, 8.0], [4.24, 7.48, 8.01], [2.84, 1.55, 7.71], [5.5, 5.45, 7.71], [1.31, 1.71, 8.82], [1.47, 5.61, 8.82], [0.97, 7.57, 8.91], [1.81, 3.67, 8.91], [3.23, 6.16, 9.84], [5.11, 2.25, 9.84], [2.34, 1.47, 10.55], [0.44, 5.38, 10.55], [4.64, 0.03, 11.44], [3.71, 3.93, 11.44], [4.27, 5.82, 11.46], [4.07, 1.92, 11.46], [2.84, 6.1, 12.72], [5.51, 2.2, 12.72], [1.51, 4.0, 12.77], [1.27, 0.1, 12.77], [5.47, 5.78, 13.06], [2.87, 1.88, 13.06], [0.09, 0.25, 14.81], [2.69, 4.15, 14.81], [4.05, 2.03, 15.11], [4.29, 5.93, 15.11], [2.73, 7.74, 15.16], [0.06, 3.84, 15.16], [1.3, 0.18, 16.42], [1.48, 4.08, 16.42], [0.92, 6.01, 16.42], [1.86, 2.11, 16.42], [3.25, 4.61, 17.27], [5.09, 0.71, 17.27], [2.31, 7.71, 18.08], [0.47, 3.81, 18.08], [4.64, 6.32, 18.92], [3.7, 2.42, 18.92], [4.26, 4.35, 18.92], [4.08, 0.45, 18.92], [2.84, 4.59, 20.19], [5.51, 0.69, 20.19], [1.51, 2.49, 20.24], [1.27, 6.39, 20.24], [5.47, 4.27, 20.53], [2.87, 0.37, 20.53], [0.09, 6.54, 22.28], [2.69, 2.64, 22.28], [4.05, 0.52, 22.57], [4.29, 4.42, 22.57], [2.73, 6.23, 22.62], [0.06, 2.33, 22.62], [1.3, 6.49, 23.88], [1.48, 2.59, 23.88], [0.93, 4.51, 23.91], [1.87, 0.6, 23.89], [3.28, 3.1, 24.7], [5.06, 7.03, 24.73], [2.27, 6.24, 25.58], [0.44, 2.24, 25.49], [4.66, 4.86, 26.33], [3.65, 0.94, 26.44], [4.25, 2.94, 26.42], [4.07, 6.81, 26.41], [2.71, 3.19, 27.48], [0.02, 7.05, 27.54], [1.46, 1.13, 27.53], [1.19, 4.97, 27.64], [5.5, 2.89, 27.91], [2.91, 6.55, 28.04], [2.9, 3.03, 52.76], [3.94, 5.0, 53.22], [5.38, 5.03, 51.32], [2.59, 5.06, 51.29], [1.2, 3.06, 51.23], [1.29, 6.93, 51.37], [3.96, 5.07, 49.38], [2.55, 7.0, 49.35], [2.62, 3.1, 49.31], [3.96, 1.13, 49.27], [5.38, 1.13, 47.36], [2.61, 1.13, 47.36], [1.25, 7.02, 47.36], [1.24, 3.04, 47.36], [3.97, 1.13, 45.44], [2.6, 3.08, 45.4], [2.6, 6.98, 45.39], [3.97, 5.03, 45.35], [5.38, 5.03, 43.43], [2.61, 5.03, 43.43], [1.25, 3.12, 43.43], [1.24, 6.94, 43.43], [3.97, 5.03, 41.51], [2.6, 6.98, 41.47], [2.6, 3.08, 41.46], [3.97, 1.13, 41.42], [5.38, 1.13, 39.5], [2.61, 1.13, 39.5], [1.25, 7.02, 39.5], [1.24, 3.04, 39.5], [3.97, 1.13, 37.58], [2.6, 3.08, 37.54], [2.6, 6.98, 37.53], [3.97, 5.03, 37.49], [5.38, 5.03, 35.57], [2.61, 5.03, 35.57], [1.25, 3.12, 35.57], [1.24, 6.94, 35.57], [3.97, 5.03, 33.66], [2.61, 6.97, 33.61], [2.58, 3.1, 33.6], [3.97, 1.14, 33.63], [5.44, 1.13, 31.75], [2.62, 1.15, 31.71], [1.29, 6.96, 31.59], [1.3, 3.04, 31.6], [3.98, 1.3, 29.88], [2.78, 7.11, 29.83]], "largest_force_eV_per_A": 0.054}, "notes_on_the_results": {"warnings": ["Alone, the slab of Cu₃VSe₄ has states deep in its gap, as a face that isn't fully reconstructed does. Its bare levels, the dipole and the work may therefore be far from a real surface's, and so may the line-up where the crystals hardly bond.", "Alone, the slab of Cu₃VSe₄ has rearranged, moving an atom of Cu by 3.9 Å. Its bare levels are that slab's, and the work is measured against it.", "The joined cell is the search's own, and wasn't started again from the lower bare film, so it may not be the lowest. A lower one would have a higher work, and could have another line-up and dipole.", "The comparison with measurements had each search's own bare slabs and joined cell, so it doesn't test a work that is found this way."]}, "run_times": ["structure search with the learned potential PET-MAD and D3 (120 atoms): 350 s on 16 vCPUs (AMD EPYC).", "r²SCAN+rVV10 potentials and edges of a bulk crystal in our DFT code, 2 runs (8 to 24 atoms): 6 to 8 s each on 16 vCPUs (AMD EPYC, Intel Xeon).", "HSE06 band edges of a bulk crystal in our DFT code (24 atoms): 14 s on 60 vCPUs (AMD EPYC).", "HSE06 band edges of a bulk crystal in our DFT code (8 atoms): 11 s on 16 vCPUs (Intel Xeon).", "r²SCAN+rVV10 relaxation of a slab in our DFT code, 3 runs (48 to 120 atoms): 51 to 1,135 s each on 16 vCPUs (AMD EPYC, Intel Xeon).", "r²SCAN+rVV10 single point of a slab in our DFT code, 3 runs (48 to 120 atoms): 45 to 282 s each on 16 vCPUs (AMD EPYC).", "r²SCAN+rVV10 relaxation of the film that starts from the table's slab in our DFT code (48 atoms): 96 s on 16 vCPUs (Intel Xeon).", "r²SCAN+rVV10 single point of the film that starts from the table's slab in our DFT code (48 atoms): 74 s on 16 vCPUs (Intel Xeon).", "HSE06 band edges of LaTaO₄, at listed points and over the zone, in our DFT code (24 atoms): 39 s on 16 vCPUs (Intel Xeon).", "HSE06 band edges of Cu₃VSe₄, at listed points and over the zone, in our DFT code (8 atoms): 19 s on 16 vCPUs (AMD EPYC)."]}